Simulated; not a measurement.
{"title": "B dissolved in Zr, between its sites and at its vacancies", "series": ["B in elemental metals, at vacancies", "B in elemental metals, between the sites", "Light impurities in Zr, at vacancies", "Light impurities in Zr, between the sites"], "method": "Plane-wave PAW DFT in VASP 6.6.1, in a neutral periodic cell of the ideal crystal, of fixed size, with no spin–orbit coupling. The supercells have no spin, though PBEsol tested the guest's main structures for a moment. The learned potentials PET-MAD-S 1.6 and PET-OMat-S 1.0 proposed structures and shaped the optimiser's steps, and give none of the values. r²SCAN relaxed them with quicker settings: a coarse 2×2×2 k-mesh, a smearing of 0.2 eV, a cutoff of 400 eV, and softer PAW datasets, some with fewer semicore shells. Those also gave the guest's force constants, by central differences with the host held still. Its final energies are single points at 500 eV, with the recommended or harder datasets, on a 5×5×4 mesh in the coarse mesh's density (Harris's energy), extrapolated from a smearing of 0.1 eV to none. For those each structure was given any symmetry that it had within 0.1 Å, and stretched to those datasets' lattice, which was relaxed at 800 eV. r²SCAN+rVV10, PBEsol and RPBE gave single points at those structures on the coarse mesh, stretched to each one's own lattice (for r²SCAN+rVV10 only to first order, by the pressure), and take r²SCAN's correction for the mesh and its force constants. Each relaxed its own gases and elements.", "search": "Each potential relaxed the guest from starts all over the crystal and within 2.8 Å of each vacancy, and shook the lowest forms. r²SCAN screened the unlike low ones by single points, and relaxed the likeliest. A lower form can be missed, and the guest meets no other defect or guest. Twenty random cases were searched again, harder and from another seed but with the same potentials. They gave no lower interstitial, and one trap that was 0.04 eV lower. ", "definitions": "A solution energy is that of putting one guest atom in the crystal, in the lowest form found, and is positive where that costs energy. It's static unless it has the zero-point energies, of the guest and the gas alone. At a vacancy the guest may take the empty site or lie beside it, and the removed atom joins the host. A binding energy is that gained when an interstitial guest meets a vacancy that is already there. A solubility is the guests per host atom in equilibrium with 1 bar of each named gas, for an ideal gas and guests that don't meet. Above about −2 it only says how far the guest's activity must fall for the solution to be dilute, and any compound that the guest forms with the host would cap it. Values at a temperature count the guest's own harmonic vibrations and its equivalent places, but not the host's vibrations, expansion, melting or changes of phase, which can be worth a decade or two. A relaxation volume is the defect's swelling of the crystal at a fixed shape: the rise in the cell's pressure times its volume, over the bulk modulus for an even scaling of the perfect crystal. A free crystal's can differ much where the crystal is anisotropic or its atoms shift under pressure, and a small one even in sign. The strain energy is roughly what the even swelling would release, and hasn't been taken off.", "known_errors": "The main method was set against measurements of B, C, N or O in metals, few of which are the metals of chips: 4 heats of solution were off by 35% on average (0.32 eV, at worst 0.76, and 1 too high), and their changes between hosts by 29%, with the right sign in 3 of the 3 large ones; 3 heats of solution under −2 eV were off by 3% on average (0.18 eV, at worst 0.25, and 2 too high), and their changes between hosts by 15%, with the right sign in 2 of the 2 large ones; 3 solubilities were off by 1.6 decades on average (at worst 1.6, and 1 too high). That missed our marks for the heats of solution. Any other quantity here is unchecked. In tests, a still finer mesh moved solution and binding energies by up to 0.07 eV (6%) in eight cases, harder datasets at 600 eV by up to 0.04 eV (1%) in six, and a self-consistent density moved five solution energies by up to 0.03 eV (1%). Seventeen metals' vacancies were within 3% of a second program's. The fine mesh's own correction can be 0.6 eV (20 to 60%), so the other methods, which borrow it, aren't wholly independent. The cell's size wasn't tested. Relaxation volumes come from the coarse mesh, and were up to 12% off for five interstitials, and probably about 20% for copper's vacancy, though one doubtful test gave 50%.", "host": {"name": "Zr", "structure": "hexagonal close-packed", "space_group": "P6_3/mmc (194)", "r²SCAN lattice constants, Å": [3.245, 3.245, 5.156], "r²SCAN bulk modulus, under a uniform stretch with no relaxation, GPa": 96, "supercell": "96 sites, about 13 Å or more from their images"}, "forms": {"as an interstitial": {"solution energy, eV": {"from α-rhombohedral B": {"static": {"r²SCAN": -0.63, "r²SCAN+rVV10": -0.61, "PBEsol": -0.45, "RPBE": -0.58}}, "from B₂H₆, leaving H₂": {"static": {"r²SCAN": -0.51, "r²SCAN+rVV10": -0.57, "PBEsol": -0.39, "RPBE": -0.44}, "with zero-point energies": {"r²SCAN": -0.85, "r²SCAN+rVV10": -0.92, "PBEsol": -0.73, "RPBE": -0.77}}}, "agreement": "r²SCAN, r²SCAN+rVV10, PBEsol and RPBE put the static solution energy from α-rhombohedral B from -0.63 to -0.45 eV, a spread of 29% of r²SCAN's value.", "log₁₀ of the solubility in this form": {"under B₂H₆ and H₂": {"100 °C": {"r²SCAN": 14.8, "r²SCAN+rVV10": 15.8, "PBEsol": 13.2, "RPBE": 13.8}, "400 °C": {"r²SCAN": 10.6, "r²SCAN+rVV10": 11.1, "PBEsol": 9.6, "RPBE": 10.0}, "800 °C": {"r²SCAN": 8.7, "r²SCAN+rVV10": 9.0, "PBEsol": 8.1, "RPBE": 8.3}}}, "r²SCAN's lowest form": {"form": "The guest lies 2.27 Å from the nearest site, which is one of Zr.", "guest's nearest atoms' distances, Å": {"Zr": [2.33, 2.33, 2.33, 2.33, 2.33, 2.33]}, "guest's Bader charge, e": -2.15, "guest's Bader volume, Å³": 15.9, "quanta of the guest's vibrations, meV": [65, 65, 66], "relaxation volume, Å³": 11.2, "strain energy of the fixed cell, eV": 0.02, "atoms around the guest (x y z from it, Å)": "Zr 0.00 1.90 -1.35; Zr -1.65 -0.95 -1.35; Zr 1.65 -0.95 -1.35; Zr -1.65 0.95 1.35; Zr 1.65 0.95 1.35; Zr 0.00 -1.90 1.35; Zr -3.27 1.89 -1.31; Zr 3.27 1.89 -1.31"}}, "at a vacancy": {"lone vacancy's formation energy, eV": {"r²SCAN": 2.3, "r²SCAN+rVV10": 2.39, "PBEsol": 2.18, "RPBE": 2.04}, "solution energy, with the making of the vacancy, eV": {"from α-rhombohedral B": {"static": {"r²SCAN": 1.69, "r²SCAN+rVV10": 1.82, "PBEsol": 1.77, "RPBE": 1.49}}, "from B₂H₆, leaving H₂": {"static": {"r²SCAN": 1.82, "r²SCAN+rVV10": 1.86, "PBEsol": 1.83, "RPBE": 1.63}, "with zero-point energies": {"r²SCAN": 1.48, "r²SCAN+rVV10": 1.51, "PBEsol": 1.49, "RPBE": 1.3}}}, "binding energy, eV": {"static": {"r²SCAN": -0.03, "r²SCAN+rVV10": -0.04, "PBEsol": -0.05, "RPBE": -0.03}, "with zero-point energies": {"r²SCAN": -0.03, "r²SCAN+rVV10": -0.04, "PBEsol": -0.05, "RPBE": -0.03}}, "agreement": "r²SCAN, r²SCAN+rVV10, PBEsol and RPBE put the static binding energy from -0.05 to -0.03 eV.", "note": "The guest is hardly bound, or repelled, at the places tried near that vacancy, and one further off may bind it more.", "log₁₀ of the solubility in this form, with vacancies in equilibrium": {"under B₂H₆ and H₂": {"100 °C": {"r²SCAN": -15.8, "r²SCAN+rVV10": -16.3, "PBEsol": -16.0, "RPBE": -13.4}, "400 °C": {"r²SCAN": -6.1, "r²SCAN+rVV10": -6.3, "PBEsol": -6.2, "RPBE": -4.8}, "800 °C": {"r²SCAN": -1.4, "r²SCAN+rVV10": -1.6, "PBEsol": -1.6, "RPBE": -0.6}}}, "in r²SCAN": {"form": "The guest lies 2.21 Å from the nearest site, which is one of Zr. Site with no atom of its own within 0.7 Å: Zr (3.9 Å from the guest).", "guest's nearest atoms' distances, Å": {"Zr": [2.29, 2.32, 2.32, 2.35, 2.36, 2.36]}, "guest's Bader charge, e": -2.18, "guest's Bader volume, Å³": 16.5, "quanta of the guest's vibrations, meV": [62, 67, 68], "relaxation volume, Å³": 3.3, "strain energy of the fixed cell, eV": 0.0, "atoms around the guest (x y z from it, Å)": "Zr -1.59 -0.92 1.37; Zr 0.09 -1.93 -1.28; Zr -1.62 1.04 -1.28; Zr 1.69 0.97 -1.31; Zr 1.69 -0.91 1.37; Zr 0.06 1.92 1.37; Zr -3.21 1.93 1.38; Zr 0.06 -3.74 1.38"}}}, "run_times": ["a perfect crystal, relaxed in r²SCAN in VASP, 4 runs (2 to 12 atoms): 58 to 417 s each on 32 vCPUs (AMD EPYC, Intel Xeon).", "a perfect crystal, relaxed in PBEsol in VASP, 3 runs (2 to 12 atoms): 96 to 209 s each on 32 vCPUs (AMD EPYC, Intel Xeon).", "a perfect crystal, relaxed in RPBE in VASP, 3 runs (2 to 12 atoms): 82 to 324 s each on 32 vCPUs (AMD EPYC).", "a perfect crystal, relaxed in r²SCAN+rVV10 in VASP, 3 runs (2 to 12 atoms): 216 to 400 s each on 32 vCPUs (AMD EPYC, Intel Xeon).", "a reference gas, relaxed in r²SCAN in VASP, with its vibrations, 2 runs (2 to 8 atoms): 197 to 926 s each on 16 vCPUs (AMD EPYC).", "a reference gas, relaxed in PBEsol in VASP, with its vibrations, 2 runs (2 to 8 atoms): 195 to 347 s each on 16 vCPUs (AMD EPYC).", "a reference gas, relaxed in RPBE in VASP, with its vibrations, 2 runs (2 to 8 atoms): 90 to 338 s each on 16 vCPUs (AMD EPYC).", "a reference gas, relaxed in r²SCAN+rVV10 in VASP, with its vibrations, 2 runs (2 to 8 atoms): 550 to 2,376 s each on 16 vCPUs (AMD EPYC).", "single points in r²SCAN and r²SCAN+rVV10 in VASP, with Bader charges by critic2, and r²SCAN's levels on the fine mesh, 6 runs (95 to 97 atoms): 4,194 to 10,391 s each on 32 vCPUs (AMD EPYC, Intel Xeon).", "a PBEsol single point in VASP, on the coarse mesh, 6 runs (95 to 97 atoms): 972 to 1,867 s each on 16 vCPUs (AMD EPYC, Intel Xeon).", "a RPBE single point in VASP, on the coarse mesh, 6 runs (95 to 97 atoms): 1,119 to 1,924 s each on 16 vCPUs (AMD EPYC, Intel Xeon).", "a search for forms and paths with the learned potential PET-MAD-S 1.6, which only proposes structures (97 atoms): 291 s on 8 vCPUs (AMD EPYC).", "a search for forms and paths with the learned potential PET-OMat-S 1.0, which only proposes structures (97 atoms): 162 s on 8 vCPUs (AMD EPYC).", "the choice of the next runs, with any further paths from the learned potential PET-MAD-S 1.6, 4 runs: 1 to 2 s each on 4 vCPUs (AMD EPYC, Intel Xeon).", "a r²SCAN single point in VASP, to screen a proposed structure, 15 runs (95 to 97 atoms): 1,133 to 2,355 s each on 16 vCPUs (AMD EPYC, Intel Xeon).", "a r²SCAN relaxation in VASP, with the guest's force constants, 2 runs (96 to 97 atoms): 5,156 to 6,333 s each on 32 vCPUs (AMD EPYC).", "a r²SCAN search for a saddle in VASP, with the guest's force constants and a descent to its ends, 2 runs (97 atoms): 15,015 to 16,004 s each on 32 vCPUs (AMD EPYC).", "PBEsol single points in VASP, with and without spin, 3 runs (96 to 97 atoms): 3,682 to 4,539 s each on 16 vCPUs (AMD EPYC).", "a search for single sites' forms with the learned potential PET-MAD-S 1.6, which only proposes structures (95 atoms): 101 s on 4 vCPUs (AMD EPYC).", "a search for single sites' forms with the learned potential PET-OMat-S 1.0, which only proposes structures (95 atoms): 94 s on 4 vCPUs (AMD EPYC).", "a r²SCAN relaxation in VASP (95 atoms): 2,806 s on 32 vCPUs (Intel Xeon).", "a search for the guest's forms at a vacancy with the learned potential PET-MAD-S 1.6, which only proposes structures (96 atoms): 164 s on 8 vCPUs (AMD EPYC).", "a search for the guest's forms at a vacancy with the learned potential PET-OMat-S 1.0, which only proposes structures (96 atoms): 68 s on 8 vCPUs (Intel Xeon)."]}